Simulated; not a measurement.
{"material": "amorphous Si₇₂Y₂₈ oxide", "family": "silicate, aluminate and oxynitride glasses", "design": {"Al": 0, "Mg": 0, "Sr": 0, "La": 0, "Y": 28, "Sc": 0, "Ta": 0, "Ti": 0, "nitrogen": 0}, "nominal_atomic_percent": {"Si": 25.18, "Y": 9.79, "O": 65.03}, "method": "One small cell of this glass, which a learned potential quenched from the melt. r²SCAN in the DFT code relaxed the atoms without spin, in a cell whose volume the potential had set, and HSE06 was run on the result. A gap lies between a cell's highest filled and lowest empty levels at Γ, so tail and defect states count. The formation energy is from the elements' crystals and O₂ and N₂ molecules, with no correction. The quench is many orders of magnitude faster than any real melt's, and the glass has no hydrogen or pores, so a deposited film may be denser or lighter. This composition may crystallise or unmix when it is really melted.", "check_against_measurements": "None of these values has been checked against measurements.", "atoms_in_the_cell": {"O": 52, "Si": 20, "Y": 8}, "shows_crystalline_order": false, "formation_energy_ev_per_atom": -3.149, "r2scan_gap_ev": 4.699, "hse06_gap_ev": 5.769, "relaxation": {"converged": true, "steps": 6, "energy_change_ev": -0.127, "largest_force_left_ev_per_angstrom": 0.035}, "structure_from_the_learned_potential": {"cubic_cell_side_angstrom": 10.485, "positions_angstrom": {"O": [[5.111, 7.971, 2.263], [9.366, 6.505, 8.109], [10.285, 7.394, 4.472], [0.218, 10.463, 9.941], [7.602, 2.797, 5.796], [6.869, 1.71, 2.52], [9.363, 7.187, 0.116], [6.385, 7.211, 6.68], [7.361, 9.484, 2.557], [0.336, 4.84, 9.349], [1.962, 8.432, 5.673], [3.007, 9.297, 8.911], [7.425, 6.83, 1.846], [9.283, 1.283, 8.097], [5.578, 4.739, 10.004], [0.207, 4.852, 4.488], [4.506, 9.338, 6.049], [10.139, 3.45, 6.75], [0.832, 1.642, 4.371], [8.016, 0.052, 10.071], [4.542, 4.676, 2.252], [3.74, 7.033, 10.036], [0.811, 9.626, 3.578], [9.196, 9.007, 8.403], [2.724, 3.998, 8.759], [2.706, 0.661, 0.063], [7.156, 7.659, 9.238], [5.28, 10.446, 9.995], [0.835, 2.517, 10.118], [9.798, 5.845, 2.322], [1.312, 7.278, 8.897], [6.725, 0.08, 7.737], [3.948, 1.143, 8.167], [2.1, 3.514, 5.577], [9.148, 0.792, 3.472], [7.118, 4.598, 7.684], [2.619, 2.942, 2.955], [1.803, 6.506, 2.952], [6.246, 5.075, 5.16], [4.316, 2.633, 0.758], [3.495, 1.352, 4.857], [6.758, 2.204, 9.531], [2.274, 4.405, 0.84], [6.815, 7.598, 4.268], [3.575, 7.262, 7.466], [5.197, 3.153, 6.719], [0.729, 1.044, 1.769], [7.125, 0.192, 4.9], [8.286, 4.68, 0.441], [4.275, 6.935, 5.029], [9.872, 9.629, 5.793], [1.076, 5.637, 6.865]], "Si": [[6.654, 0.563, 9.314], [5.884, 6.653, 5.243], [2.364, 2.369, 4.453], [3.447, 3.579, 1.728], [8.714, 6.09, 1.173], [0.265, 0.601, 3.217], [9.335, 0.012, 9.105], [6.65, 8.014, 2.653], [0.512, 8.769, 4.958], [0.448, 6.084, 8.261], [1.619, 3.931, 9.883], [3.535, 8.081, 5.992], [8.733, 7.609, 9.177], [1.159, 1.026, 0.229], [2.864, 7.714, 8.885], [0.742, 4.343, 5.928], [7.498, 0.463, 3.292], [6.573, 3.916, 6.29], [3.751, 0.139, 9.406], [0.353, 6.163, 3.523]], "Y": [[3.579, 6.608, 1.788], [7.658, 9.013, 6.375], [6.391, 3.487, 1.205], [4.656, 3.141, 8.881], [9.33, 1.556, 5.845], [5.116, 0.925, 6.125], [8.752, 3.559, 8.719], [5.628, 6.38, 8.683]]}}, "structure_relaxed_by_dft": {"cubic_cell_side_angstrom": 10.485, "positions_angstrom": {"O": [[5.134, 7.961, 2.25], [9.388, 6.525, 8.114], [10.277, 7.39, 4.458], [0.205, 10.482, 9.972], [7.597, 2.784, 5.767], [6.874, 1.697, 2.519], [9.392, 7.203, 0.129], [6.388, 7.197, 6.673], [7.381, 9.466, 2.54], [0.306, 4.837, 9.372], [1.963, 8.403, 5.665], [3.011, 9.282, 8.886], [7.444, 6.812, 1.835], [9.27, 1.295, 8.117], [5.618, 4.727, 9.971], [0.217, 4.852, 4.497], [4.499, 9.331, 6.065], [10.135, 3.454, 6.743], [0.812, 1.664, 4.38], [8.008, 0.052, 10.087], [4.522, 4.695, 2.237], [3.777, 7.021, 10.021], [0.835, 9.63, 3.607], [9.237, 9.026, 8.428], [2.68, 4.026, 8.775], [2.713, 0.639, 0.056], [7.197, 7.678, 9.239], [5.28, 10.407, 9.995], [0.858, 2.52, 10.158], [9.819, 5.815, 2.308], [1.342, 7.254, 8.919], [6.724, 0.076, 7.737], [3.965, 1.134, 8.17], [2.1, 3.512, 5.601], [9.153, 0.772, 3.481], [7.148, 4.62, 7.642], [2.591, 2.977, 2.963], [1.808, 6.516, 2.969], [6.243, 5.068, 5.133], [4.266, 2.673, 0.736], [3.47, 1.358, 4.829], [6.724, 2.192, 9.521], [2.256, 4.455, 0.857], [6.815, 7.597, 4.263], [3.59, 7.232, 7.454], [5.207, 3.165, 6.712], [0.756, 1.028, 1.793], [7.11, 0.179, 4.883], [8.293, 4.689, 0.414], [4.286, 6.939, 5.012], [9.857, 9.602, 5.797], [1.078, 5.633, 6.875]], "Si": [[6.645, 0.544, 9.316], [5.888, 6.646, 5.236], [2.35, 2.388, 4.456], [3.413, 3.608, 1.733], [8.738, 6.087, 1.158], [0.269, 0.598, 3.239], [9.324, 0.029, 9.128], [6.666, 8.004, 2.644], [0.508, 8.756, 4.962], [0.46, 6.074, 8.279], [1.605, 3.954, 9.917], [3.543, 8.067, 5.982], [8.769, 7.628, 9.184], [1.174, 1.03, 0.246], [2.896, 7.695, 8.868], [0.746, 4.344, 5.937], [7.502, 0.443, 3.277], [6.579, 3.915, 6.267], [3.763, 0.121, 9.399], [0.358, 6.156, 3.521]], "Y": [[3.572, 6.632, 1.78], [7.608, 9.009, 6.349], [6.327, 3.489, 1.197], [4.612, 3.16, 8.862], [9.322, 1.562, 5.854], [5.078, 0.924, 6.114], [8.671, 3.584, 8.762], [5.661, 6.396, 8.706]]}}, "run_times": ["a learned potential's quench at 7 K/ps in LAMMPS, 4 melts to a run, 4 runs (398 to 403 atoms): 2,765 to 2,810 s each on 4 vCPUs (AMD EPYC).", "a learned potential's quench of 6 small cells in LAMMPS (80 atoms): 167 s on 4 vCPUs (AMD EPYC).", "r²SCAN relaxation, 6 runs (80 atoms): 29 to 70 s each on 16 vCPUs (Intel Xeon).", "r²SCAN single point, 6 runs (80 atoms): 7 to 16 s each on 16 vCPUs (Intel Xeon).", "HSE06 single point, 6 runs (80 atoms): 14 to 29 s each on 16 vCPUs (Intel Xeon)."]}